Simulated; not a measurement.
{"property": "local vibrational modes of a defect", "host": "4H-SiC", "formula": "SiC", "defect": "P on a site of Si paired with an interstitial C", "symbol": "P_Si–C_i", "charge": "+1", "space_group_of_the_host": "P6_3mc", "series": ["Local modes of an interstitial C paired with another defect, in 4H-SiC", "Local modes of P_Si–C_i in 4H-SiC, by charge", "Local modes of P_Si–C_i(+1) across hosts"], "method": "Every value is calculated by DFT, and not measured, in the plane-wave PAW program VASP 6.6.1, and is in the meta-GGA r²SCAN unless it's under another method's name. The cell has 96 sites, on the lattice of r²SCAN in our DFT code, with one mean-value k-point, a cutoff of 500 eV and the PAW files C_GW_new, P_GW and Si. Its charge has a uniform background, and its forces no correction for that. Each run began with a rough one in PBEsol, from neutral atoms, whose mismatch in charge can set off a BRMIX warning there. The form and spin that it starts from were the lowest at this charge in HSE06, in a search of many sites, shapes and spins in our DFT code, on an earlier build, in which this charge is stable for some Fermi levels. That leaves out states whose carrier spreads into the host's bands. Such a search misses a lower form in about 4% of cases. r²SCAN relaxed that start, and moved each light atom (C#1 and P#2) by ±0.02 Å along three axes. The other force constants began as the perfect supercell's in r²SCAN, with guessed springs for new bonds. Those that a local mode needs were then calculated, by further moves along it, until at least 95% of it lay along calculated moves. That analysis is by our own code. To compare methods, the screened hybrid HSE06 and the GGAs PBEsol and RPBE were each set to relax the defect in that cell, and to move it there along the highest of those modes, up to three (only the highest of a degenerate set), allowing for a small change in their shape. All keep that one lattice. Each method's own would change its values. There is no dispersion term, spin–orbit coupling, temperature or zero-point expansion of the lattice.", "lab_check": "For modes of heavier atoms, r²SCAN passed a check against 45 measured lines in semiconductors, with none in an oxide. It found no mode for one. Its harmonic values of the rest were 2.0% off on average and 9% at worst, and its changes between defects in one host were 8% off, with the right sign in 269 of the 270 that were over 3%. HSE06 was about 2% off, and PBEsol and RPBE 3 to 4% too low. Over both H and heavier atoms, 45 isotope shifts were 4.6% off. Most of the measured lines were read in abstracts, reviews and tables, and no mode in a gap of the host's bands was among them.", "known_error": "In 95 defects in oxides, nitrides and other crystals with wide gaps, a cell of about twice this size changed local modes by 0.5% on average and 2.6% at most, but for one that relaxed otherwise. A 2×2×2 k-mesh changed those of about 120 defects by 0.2% on average and 3% at most. Harder PAW files at 950 eV changed 115 defects' modes by 0.5% on average and 7% at most. Moving every atom changed three defects' by at most 0.2%. A mode near a band's edge can count as local in one cell and not in another, and one can be missed if it's weakly localised, above all in a gap, or if it lies mostly on a displaced neighbour. Under 1,000 cm⁻¹ HSE06's values, which come from its forces, are now and then rough. ", "definitions": "A local mode here lies outside the perfect crystal's phonon bands (over 1% above their top, or in a gap and 2.5% clear of them), and has at least 30% of its kinetic energy on the light atoms and their neighbours. The defect's other atoms may have modes of their own, which are given apart, and only where they were calculated and lie over 2% above the bands. The point group is that of the atoms within about 3 Å of the defect, to 0.05 Å. Modes that it makes degenerate are given as one, at their mean, since the cell's shape and its k-points can split them, and can lower the point group too. Wavenumbers are harmonic unless they're called anharmonic, and are for each element's commonest isotope. Whether a mode shows in infrared absorption or Raman scattering isn't calculated. A light atom's force constants and own wavenumbers are with every other atom held, along its three principal axes, and aren't lines of a spectrum. Its quartiles are those of the wavenumbers among which its kinetic energy along that axis is shared once all atoms move. Inside the host's bands these are rough, since they rest mostly on the perfect crystal's force constants, and are no sharp lines. A small v is a vacancy.", "notes": ["In the search another spin lay within about 0.1 eV, so its spin is undecided."], "structure_in_r²SCAN": {"shape": "One P lies on a 4-fold site of Si, with 4 C at 1.70 to 1.82 Å. One C lies 0.69 Å from a 4-fold site of C, with 1 C at 1.36 Å and 2 Si at 1.79 Å. Those two atoms are 2.61 Å apart. Of the host's other atoms, these have drawn apart: Si–C from 1.88 to 2.60 Å and Si–C from 1.88 to 2.60 Å.", "point_group": "Cs", "atoms_Å": {"C#1": "0.000 0.000 0.000", "P#2": "-0.001 0.696 -2.513", "C#3": "-0.002 1.062 -0.853", "C#4": "-0.001 2.400 -3.045", "Si#5": "-1.675 -0.502 0.372", "Si#6": "1.676 -0.503 0.370", "C#7": "-1.483 -0.276 -2.939", "C#8": "1.482 -0.278 -2.938", "Si#9": "-0.001 2.558 0.180"}, "largest_force_left_eV/Å": 0.005}, "electrons_in_r²SCAN": {"net_spin_μB": 2, "moments_in_the_atoms'_spheres_μB": {"C#1": 0.45, "P#2": 0.08, "C#3": 0.36}, "least_gap_within_one_spin_at_the_k_point_eV": 2.06, "energies_of_other_net_spins_above_it_unrelaxed_eV": {"0 μB, with every electron paired (opposed spins weren't tried, and may lie lower)": 0.67, "4 μB": 3.0}}, "top_of_the_host's_phonon_bands_in_r²SCAN": "956 cm⁻¹, from the force constants of a perfect cell of 160 sites. Those lack the long-range field of the longest longitudinal optical waves, which may lie higher, or in a gap. Without that field a gap among the optical bands can also close, and a mode in it then isn't listed.", "local_modes": [{"r²SCAN_wavenumber_cm⁻¹": 1481, "degeneracy": 1, "lies": "55% above the host's phonon bands", "motion": "It mainly stretches C#3–C#1.", "shares_of_its_kinetic_energy": {"C#3": 0.53, "C#1": 0.46}, "moves_for_a_longest_of_1": {"C#1": "0.00 -0.73 0.59", "P#2": "0.00 0.02 0.05", "C#3": "0.00 0.70 -0.71", "C#4": "0.00 -0.02 0.05"}, "changes_of_bonds_with_those_moves": {"C#1–C#3": 1.93, "C#1–Si#5": -0.34, "C#1–Si#6": -0.34, "P#2–C#3": -0.59}, "direction_of_C#1's_move": "51° from the c axis", "isotopes_in_r²SCAN": [{"change": "¹³C in place of ¹²C at C#1", "wavenumber_cm⁻¹": 1454, "shift_cm⁻¹": -26.4}, {"change": "¹³C in place of ¹²C at C#3", "wavenumber_cm⁻¹": 1450, "shift_cm⁻¹": -30.4}], "by_method_cm⁻¹": {"r²SCAN": 1481, "HSE06": 1501, "PBEsol": 1472, "RPBE": 1463, "r²SCAN with harder PAW files at 950 eV": 1487}, "methods'_range_as_%_of_their_mean": 2.6}, {"r²SCAN_wavenumber_cm⁻¹": 1039, "degeneracy": 1, "lies": "9% above the host's phonon bands", "motion": "It mainly stretches C#3–P#2.", "shares_of_its_kinetic_energy": {"C#3": 0.76, "P#2": 0.14, "Si#9": 0.06}, "moves_for_a_longest_of_1": {"C#1": "-0.01 -0.10 0.09", "P#2": "0.00 -0.05 -0.26", "C#3": "0.00 0.63 0.77", "C#4": "0.00 -0.02 0.09", "Si#9": "0.00 -0.14 -0.11"}, "changes_of_bonds_with_those_moves": {"C#1–C#3": 0.15, "P#2–C#3": 1.16}, "isotopes_in_r²SCAN": [{"change": "¹³C in place of ¹²C at C#3", "wavenumber_cm⁻¹": 1008, "shift_cm⁻¹": -30.4}], "by_method_cm⁻¹": {"r²SCAN": 1039, "HSE06": 1043, "PBEsol": 1010, "RPBE": 1017, "r²SCAN with harder PAW files at 950 eV": 1042}, "methods'_range_as_%_of_their_mean": 3.2}, {"r²SCAN_wavenumber_cm⁻¹": 1007, "degeneracy": 1, "lies": "5% above the host's phonon bands, but so near them that the longest longitudinal optical waves, which the cell lacks, may reach it", "motion": "C#1 moves to and fro between Si#5 and Si#6, lengthening one distance as it shortens the other: an asymmetric stretch.", "shares_of_its_kinetic_energy": {"C#1": 0.75, "Si#5": 0.1, "Si#6": 0.09}, "moves_for_a_longest_of_1": {"C#1": "1.00 0.00 0.00", "Si#5": "-0.23 -0.04 0.04", "Si#6": "-0.22 0.04 -0.04"}, "changes_of_bonds_with_those_moves": {"C#1–Si#5": 1.17, "C#1–Si#6": -1.17}, "direction_of_C#1's_move": "90° from the c axis", "isotopes_in_r²SCAN": [{"change": "¹³C in place of ¹²C at C#1", "wavenumber_cm⁻¹": 978, "shift_cm⁻¹": -29.0}], "by_method_cm⁻¹": {"r²SCAN": 1007, "HSE06": 1005, "PBEsol": 976, "RPBE": 988, "r²SCAN with harder PAW files at 950 eV": 1010}, "methods'_range_as_%_of_their_mean": 3.0}, {"r²SCAN_wavenumber_cm⁻¹": 662, "degeneracy": 1, "lies": "in the gap between the host's phonon bands, from 627 to 740 cm⁻¹", "shares_of_its_kinetic_energy": {"C#1": 0.17, "C#3": 0.17, "Si#6": 0.09, "Si#5": 0.09, "Si#9": 0.09, "P#2": 0.09, "C#8": 0.03, "C#7": 0.03}, "moves_for_a_longest_of_1": {"C#1": "0.00 0.73 -0.68", "P#2": "0.00 -0.04 0.44", "C#3": "-0.02 0.91 -0.40", "C#4": "0.01 -0.08 -0.18", "Si#5": "-0.40 -0.18 0.18", "Si#6": "0.41 -0.18 0.18", "C#7": "0.11 -0.06 0.40", "C#8": "-0.12 -0.06 0.41", "Si#9": "0.00 -0.43 -0.21"}, "changes_of_bonds_with_those_moves": {"C#1–Si#5": 0.81, "C#1–Si#6": 0.82, "P#2–C#3": -0.62, "P#2–C#4": 0.15}, "isotopes_in_r²SCAN": [{"change": "¹³C in place of ¹²C at C#1", "wavenumber_cm⁻¹": 657, "shift_cm⁻¹": -4.6}]}], "light_atoms_in_r²SCAN": [{"atom": "C#1", "neighbours_Å": {"C#3": 1.362, "Si#5": 1.788, "Si#6": 1.788}, "principal_axes": [{"axis": "0.00 -0.77 0.64", "force_constant_eV/Å²": 52.3, "own_wavenumber_cm⁻¹": 1089, "quartiles_cm⁻¹": [520, 840, 1480]}, {"axis": "-1.00 0.00 0.00", "force_constant_eV/Å²": 36.0, "own_wavenumber_cm⁻¹": 903, "quartiles_cm⁻¹": [1010, 1010, 1010]}, {"axis": "0.00 0.64 0.77", "force_constant_eV/Å²": 5.38, "own_wavenumber_cm⁻¹": 349, "quartiles_cm⁻¹": [260, 330, 390]}]}, {"atom": "P#2", "neighbours_Å": {"C#3": 1.7, "C#4": 1.785, "C#7": 1.823, "C#8": 1.823}, "principal_axes": [{"axis": "0.00 0.10 1.00", "force_constant_eV/Å²": 42.1, "own_wavenumber_cm⁻¹": 608, "quartiles_cm⁻¹": [310, 530, 660]}, {"axis": "0.01 1.00 -0.10", "force_constant_eV/Å²": 32.0, "own_wavenumber_cm⁻¹": 530, "quartiles_cm⁻¹": [330, 430, 600]}, {"axis": "1.00 -0.01 0.00", "force_constant_eV/Å²": 27.1, "own_wavenumber_cm⁻¹": 488, "quartiles_cm⁻¹": [300, 430, 580]}]}], "bonds_by_method_Å": {"C#1–C#3": {"r²SCAN": 1.362, "HSE06": 1.36, "PBEsol": 1.36, "RPBE": 1.365, "r²SCAN with harder PAW files at 950 eV": 1.36}, "P#2–C#3": {"r²SCAN": 1.7, "HSE06": 1.702, "PBEsol": 1.706, "RPBE": 1.708, "r²SCAN with harder PAW files at 950 eV": 1.699}}, "host_crystal": {"primitive_cell_Å": ["3.0779 0.0000 0.0000", "-1.5390 2.6655 0.0000", "0.0000 0.0000 10.0772"], "supercell_matrices": {"96 sites": [[4, 2, 0], [-2, 2, 0], [1, 2, 1]]}}, "run_times": ["r²SCAN relaxation, force constants and local modes, in VASP, in the small cell (97 atoms): 2,274 s on 16 vCPUs (AMD EPYC).", "HSE06 relaxation and displacements, in VASP, in the small cell (97 atoms): 2,813 s on 32 vCPUs (AMD EPYC).", "PBEsol relaxation and displacements, in VASP, in the small cell (97 atoms): 508 s on 16 vCPUs (Intel Xeon).", "RPBE relaxation and displacements, in VASP, in the small cell (97 atoms): 679 s on 16 vCPUs (AMD EPYC).", "r²SCAN relaxation and displacements, in VASP, in the small cell, with harder PAW files at 950 eV (97 atoms): 12,791 s on 16 vCPUs (AMD EPYC).", "r²SCAN single point at another spin, in VASP, in the small cell, 2 runs (97 atoms): 91 to 276 s each on 16 vCPUs (Intel Xeon)."]}